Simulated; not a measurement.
{"series": "W at the Σ11 (113)[1-10] symmetric tilt boundary of fcc metals", "what_changes": "the host", "about": "These values are gathered from the members' own records, and the series may have further members that aren't given here. A pair of members is compared in the methods that have both. The methods disagree on it if two put it in opposite orders, each by more than any stated margin, and it's otherwise too close to tell if one is within that margin. Signs are counted likewise. A percentage is null where the mean size is within the margin. Agreement between methods doesn't show that they're right.", "quantities": [{"quantity": "segregation energy, in eV: the guest's lowest form at the boundary less its lowest in the bulk, so negative where it's bound", "methods_and_checks": ["r²SCAN relaxations, from a learned potential's search, with the other methods as single points on those structures, scaled to their own lattices. They're at 0 K, with one guest in a small periodic cell. In our tests on 14 cases in metals, twice the area moved the lowest segregation energy by 0.04 eV on average (6% of the mean size, and at most 0.20 eV), and the change in the work of separation by 0.05 eV on average (5% of the mean size, and at most 0.39 eV). Harder searches on other potentials found a form over 0.05 eV lower, in the bulk or at the boundary, in none of 40 random cases, and on the faces in 1 of 40. This sort missed its lab check, of segregation energies in metals. Differences between guests' enthalpies in one metal were off by 0.43 eV, or 139% of their measured size. The median of three of our higher-energy boundaries stood for a polycrystal. Ours is the lowest site's energy at 0 K, while a measurement is made hot, and averages over many sites."], "members": [{"member": "Cu", "r²SCAN": -0.19, "PBEsol": -0.21, "RPBE": -0.12}, {"member": "Rh", "r²SCAN": -0.01, "PBEsol": -0.01, "RPBE": -0.01}, {"member": "Ir", "r²SCAN": -0.05, "PBEsol": -0.06, "RPBE": -0.05}], "agreement": {"margin": 0.05, "all methods": {"on_each_member's_sign": {"agree": 1, "disagree": 0, "too_close_to_tell": 2}, "on_each_pair's_order": {"agree": 2, "disagree": 0, "too_close_to_tell": 1}}, "PBEsol against r²SCAN": {"on_each_member's_sign": {"agree": 1, "disagree": 0, "too_close_to_tell": 2}, "on_each_pair's_order": {"agree": 2, "disagree": 0, "too_close_to_tell": 1}, "mean_difference": -0.01, "mean_absolute_difference_as_percent_of_the_mean_size": 12.0, "mean_absolute_difference_in_changes_between_members_as_percent_of_their_mean_size": 11.1}, "RPBE against r²SCAN": {"on_each_member's_sign": {"agree": 1, "disagree": 0, "too_close_to_tell": 2}, "on_each_pair's_order": {"agree": 2, "disagree": 0, "too_close_to_tell": 1}, "mean_difference": 0.0233, "mean_absolute_difference_as_percent_of_the_mean_size": 28.0, "mean_absolute_difference_in_changes_between_members_as_percent_of_their_mean_size": 38.9}}}, {"quantity": "change in the ideal work of separation, in eV for each guest, when the boundary is parted into two free faces, with the guest in its lowest form on or just under either face", "methods_and_checks": ["r²SCAN relaxations, from a learned potential's search, with the other methods as single points on those structures, scaled to their own lattices. They're at 0 K, with one guest in a small periodic cell. In our tests on 14 cases in metals, twice the area moved the lowest segregation energy by 0.04 eV on average (6% of the mean size, and at most 0.20 eV), and the change in the work of separation by 0.05 eV on average (5% of the mean size, and at most 0.39 eV). Harder searches on other potentials found a form over 0.05 eV lower, in the bulk or at the boundary, in none of 40 random cases, and on the faces in 1 of 40. This sort passed its lab check, of the sign of a guest's effect on cohesion in metals. Most of those measurements are loose, and the size of the change is unchecked."], "members": [{"member": "Cu", "r²SCAN": -0.07, "PBEsol": -0.05, "RPBE": -0.12}, {"member": "Rh", "r²SCAN": -0.07, "PBEsol": -0.07, "RPBE": -0.08}, {"member": "Ir", "r²SCAN": 0.04, "PBEsol": 0.04, "RPBE": 0.03}], "agreement": {"margin": 0.05, "all methods": {"on_each_member's_sign": {"agree": 1, "disagree": 0, "too_close_to_tell": 2}, "on_each_pair's_order": {"agree": 2, "disagree": 0, "too_close_to_tell": 1}}, "PBEsol against r²SCAN": {"on_each_member's_sign": {"agree": 1, "disagree": 0, "too_close_to_tell": 2}, "on_each_pair's_order": {"agree": 2, "disagree": 0, "too_close_to_tell": 1}, "mean_difference": 0.00667, "mean_absolute_difference_as_percent_of_the_mean_size": 11.1, "mean_absolute_difference_in_changes_between_members_as_percent_of_their_mean_size": 18.2}, "RPBE against r²SCAN": {"on_each_member's_sign": {"agree": 2, "disagree": 0, "too_close_to_tell": 1}, "on_each_pair's_order": {"agree": 2, "disagree": 0, "too_close_to_tell": 1}, "mean_difference": -0.0233, "mean_absolute_difference_as_percent_of_the_mean_size": 38.9, "mean_absolute_difference_in_changes_between_members_as_percent_of_their_mean_size": 36.4}}}]}